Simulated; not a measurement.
{"series": "Nb clusters on monolayer MoTe₂", "what_changes": "the number of atoms", "about": "These values are gathered from the members' own records, and the series may have further members that aren't given here. A pair of members is compared in the methods that have both. The methods disagree on it if two put it in opposite orders, each by more than any stated margin, and it's otherwise too close to tell if one is within that margin. Signs are counted likewise. A percentage is null where the mean size is within the margin. Agreement between methods doesn't show that they're right.", "quantities": [{"quantity": "heaped less flat, for the whole cluster (positive if flat is lower), in eV", "methods_and_checks": ["Slab DFT in our DFT code, on the lowest flat and heaped clusters that a search with learned potentials and DFT found. Each semilocal method relaxed those, and any hybrid's or VASP's values are single points. A positive binding is a gain. One that breaks or much stretches a bond of the slab counts as reacted, and is used only where no other was found, or where most clusters react. A cluster is heaped if an atom sits on top of others, or stands over 1.2 Å above one and clearly further from the slab, so an upright one counts. Any other is called flat, and can be tilted, puckered or even three-dimensional. Either may be a saddle. This method missed our own marks against measurements. In r²SCAN+rVV10, dimers' binding on metals had a median error of 47% (0.09 eV; always guessing the measured median gives 34%), too strong in 6 of 14, with the right sign in 10 of 11 changes over 0.1 eV. Lone atoms' binding, nearly all on metals, had a median error of 26% (0.53 eV; always guessing the measured median gives 15%), too strong in 21 of 26, with the right sign in 48 of 62 changes over 0.1 eV. Whether the flat cluster of six is the lower gave the observed wetting in 50 of 59 pairs, and wrongly said 'wets' in 9 and 'does not wet' in 0, while guessing that metals alone are wetted gets 50. No nitride, silica or passivated face was among these. The search can miss a form's lowest cluster, and the slab, its mesh or a sheet's cell can be too small. A search of twice the effort from another seed, on 25 random pairs whose surface mostly stays intact, ended over 0.1 eV lower for 8 of 129 structures and as much higher for 1 (by at most 1.2 eV, or 11% of that one's binding against free atoms). It found 6 forms that the first hadn't, and missed 3. With a denser mesh (and a metal one layer thicker) or a wider sheet, the binding per atom of 12 clusters of four against free atoms moved by at most 0.09 eV (2%). Heaped less flat moved by at most 0.11 eV (10% of its mean size), but for one case whose new search missed the lowest heap, by 2.0 eV."], "members": [{"member": "2 atoms", "note": "Its flat form's atoms differ in height by 0.8 Å, so that form isn't a level layer. A reacted structure lies 4.3 eV lower in r²SCAN+rVV10. Its own record lists doubts.", "r²SCAN+rVV10": 0.77, "rev-vdW-DF2": 0.72, "HSE06+D3(BJ)": 0.89}, {"member": "3 atoms", "note": "Its own record lists doubts.", "r²SCAN+rVV10": 0.9, "PBEsol": 1.07, "rev-vdW-DF2": 0.85}, {"member": "4 atoms", "note": "Its own record lists doubts.", "r²SCAN+rVV10": -0.5, "PBEsol": -0.58, "rev-vdW-DF2": -0.51, "HSE06+D3(BJ)": -0.69}, {"member": "5 atoms", "note": "Its flat form's atoms differ in height by 1.2 Å, so that form isn't a level layer. Its own record lists doubts.", "r²SCAN+rVV10": -1.57, "PBEsol": -1.5, "rev-vdW-DF2": -1.44}, {"member": "6 atoms", "note": "Its flat form's atoms differ in height by 0.9 Å, so that form isn't a level layer. Its own record lists doubts.", "r²SCAN+rVV10": -2.14, "PBEsol": -2.31, "rev-vdW-DF2": -2.16, "HSE06+D3(BJ)": -1.68}], "agreement": {"margin": 0.05, "all methods": {"on_each_member's_sign": {"agree": 5, "disagree": 0}, "on_each_pair's_order": {"agree": 10, "disagree": 0}}, "rev-vdW-DF2 against r²SCAN+rVV10": {"on_each_member's_sign": {"agree": 5, "disagree": 0}, "on_each_pair's_order": {"agree": 10, "disagree": 0}, "mean_difference": 0.0, "mean_absolute_difference_as_percent_of_the_mean_size": 4.4, "mean_absolute_difference_in_changes_between_members_as_percent_of_their_mean_size": 4.8}, "PBEsol against r²SCAN+rVV10": {"on_each_member's_sign": {"agree": 4, "disagree": 0}, "on_each_pair's_order": {"agree": 6, "disagree": 0}, "mean_difference": -0.0025, "mean_absolute_difference_as_percent_of_the_mean_size": 9.6, "mean_absolute_difference_in_changes_between_members_as_percent_of_their_mean_size": 11.5}, "HSE06+D3(BJ) against r²SCAN+rVV10": {"on_each_member's_sign": {"agree": 3, "disagree": 0}, "on_each_pair's_order": {"agree": 3, "disagree": 0}, "mean_difference": 0.13, "mean_absolute_difference_as_percent_of_the_mean_size": 22.6, "mean_absolute_difference_in_changes_between_members_as_percent_of_their_mean_size": 22.3}}}, {"quantity": "binding of the last atom, against a lone adatom, in eV", "methods_and_checks": ["Slab DFT in our DFT code, on the lowest flat and heaped clusters that a search with learned potentials and DFT found. Each semilocal method relaxed those, and any hybrid's or VASP's values are single points. A positive binding is a gain. One that breaks or much stretches a bond of the slab counts as reacted, and is used only where no other was found, or where most clusters react. A cluster is heaped if an atom sits on top of others, or stands over 1.2 Å above one and clearly further from the slab, so an upright one counts. Any other is called flat, and can be tilted, puckered or even three-dimensional. Either may be a saddle. This method missed our own marks against measurements. In r²SCAN+rVV10, dimers' binding on metals had a median error of 47% (0.09 eV; always guessing the measured median gives 34%), too strong in 6 of 14, with the right sign in 10 of 11 changes over 0.1 eV. Lone atoms' binding, nearly all on metals, had a median error of 26% (0.53 eV; always guessing the measured median gives 15%), too strong in 21 of 26, with the right sign in 48 of 62 changes over 0.1 eV. Whether the flat cluster of six is the lower gave the observed wetting in 50 of 59 pairs, and wrongly said 'wets' in 9 and 'does not wet' in 0, while guessing that metals alone are wetted gets 50. No nitride, silica or passivated face was among these. The search can miss a form's lowest cluster, and the slab, its mesh or a sheet's cell can be too small. A search of twice the effort from another seed, on 25 random pairs whose surface mostly stays intact, ended over 0.1 eV lower for 8 of 129 structures and as much higher for 1 (by at most 1.2 eV, or 11% of that one's binding against free atoms). It found 6 forms that the first hadn't, and missed 3. With a denser mesh (and a metal one layer thicker) or a wider sheet, the binding per atom of 12 clusters of four against free atoms moved by at most 0.09 eV (2%). Heaped less flat moved by at most 0.11 eV (10% of its mean size), but for one case whose new search missed the lowest heap, by 2.0 eV."], "members": [{"member": "2 atoms", "note": "Its flat form's atoms differ in height by 0.8 Å, so that form isn't a level layer. A reacted structure lies 4.3 eV lower in r²SCAN+rVV10. Its own record lists doubts.", "r²SCAN+rVV10": 1.49, "HSE06+D3(BJ)": 1.33}, {"member": "3 atoms", "note": "Its own record lists doubts.", "r²SCAN+rVV10": 2.85}, {"member": "4 atoms", "note": "Its own record lists doubts.", "r²SCAN+rVV10": 2.73}, {"member": "5 atoms", "note": "Its flat form's atoms differ in height by 1.2 Å, so that form isn't a level layer. Its own record lists doubts.", "r²SCAN+rVV10": 3.26}, {"member": "6 atoms", "note": "Its flat form's atoms differ in height by 0.9 Å, so that form isn't a level layer. Its own record lists doubts.", "r²SCAN+rVV10": 2.94}]}, {"quantity": "energy per atom over the bulk metal, in eV", "methods_and_checks": ["Slab DFT in our DFT code, on the lowest flat and heaped clusters that a search with learned potentials and DFT found. Each semilocal method relaxed those, and any hybrid's or VASP's values are single points. A positive binding is a gain. One that breaks or much stretches a bond of the slab counts as reacted, and is used only where no other was found, or where most clusters react. A cluster is heaped if an atom sits on top of others, or stands over 1.2 Å above one and clearly further from the slab, so an upright one counts. Any other is called flat, and can be tilted, puckered or even three-dimensional. Either may be a saddle. This method missed our own marks against measurements. In r²SCAN+rVV10, dimers' binding on metals had a median error of 47% (0.09 eV; always guessing the measured median gives 34%), too strong in 6 of 14, with the right sign in 10 of 11 changes over 0.1 eV. Lone atoms' binding, nearly all on metals, had a median error of 26% (0.53 eV; always guessing the measured median gives 15%), too strong in 21 of 26, with the right sign in 48 of 62 changes over 0.1 eV. Whether the flat cluster of six is the lower gave the observed wetting in 50 of 59 pairs, and wrongly said 'wets' in 9 and 'does not wet' in 0, while guessing that metals alone are wetted gets 50. No nitride, silica or passivated face was among these. The search can miss a form's lowest cluster, and the slab, its mesh or a sheet's cell can be too small. A search of twice the effort from another seed, on 25 random pairs whose surface mostly stays intact, ended over 0.1 eV lower for 8 of 129 structures and as much higher for 1 (by at most 1.2 eV, or 11% of that one's binding against free atoms). It found 6 forms that the first hadn't, and missed 3. With a denser mesh (and a metal one layer thicker) or a wider sheet, the binding per atom of 12 clusters of four against free atoms moved by at most 0.09 eV (2%). Heaped less flat moved by at most 0.11 eV (10% of its mean size), but for one case whose new search missed the lowest heap, by 2.0 eV."], "members": [{"member": "2 atoms", "note": "Its flat form's atoms differ in height by 0.8 Å, so that form isn't a level layer. A reacted structure lies 4.3 eV lower in r²SCAN+rVV10. Its own record lists doubts.", "r²SCAN+rVV10": 3.86, "PBEsol": 3.91, "rev-vdW-DF2": 3.79}, {"member": "3 atoms", "note": "Its own record lists doubts.", "r²SCAN+rVV10": 3.16, "PBEsol": 3.11, "rev-vdW-DF2": 3.09}, {"member": "4 atoms", "note": "Its own record lists doubts.", "r²SCAN+rVV10": 2.84, "PBEsol": 2.84, "rev-vdW-DF2": 2.77}, {"member": "5 atoms", "note": "Its flat form's atoms differ in height by 1.2 Å, so that form isn't a level layer. Its own record lists doubts.", "r²SCAN+rVV10": 2.54, "PBEsol": 2.52, "rev-vdW-DF2": 2.47}, {"member": "6 atoms", "note": "Its flat form's atoms differ in height by 0.9 Å, so that form isn't a level layer. Its own record lists doubts.", "r²SCAN+rVV10": 2.4, "PBEsol": 2.36, "rev-vdW-DF2": 2.32}], "agreement": {"margin": 0.04, "all methods": {"on_each_member's_sign": {"agree": 5, "disagree": 0}, "on_each_pair's_order": {"agree": 10, "disagree": 0}}, "PBEsol against r²SCAN+rVV10": {"on_each_member's_sign": {"agree": 5, "disagree": 0}, "on_each_pair's_order": {"agree": 10, "disagree": 0}, "mean_difference": -0.012, "mean_absolute_difference_as_percent_of_the_mean_size": 1.1, "mean_absolute_difference_in_changes_between_members_as_percent_of_their_mean_size": 6.8}, "rev-vdW-DF2 against r²SCAN+rVV10": {"on_each_member's_sign": {"agree": 5, "disagree": 0}, "on_each_pair's_order": {"agree": 10, "disagree": 0}, "mean_difference": -0.072, "mean_absolute_difference_as_percent_of_the_mean_size": 2.4, "mean_absolute_difference_in_changes_between_members_as_percent_of_their_mean_size": 0.6}}}]}